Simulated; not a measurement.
{"formula": "InZrF5", "space_group": "P2_1/c", "property": "orbital make-up of the electronic states", "method": {"name": "r²SCAN, with Löwdin's projections of the states", "program": "our DFT code", "known_error": "In our tests on 61 crystals, our DFT code and VASP agreed within 0.05 eV on a centre and 1 point on a share nine times in ten, but another choice of orbitals often changes a share by 10 to 60% of itself, and typically moves a centre by 0.1 eV, or by 0.3 for an early metal's d and 0.7 for a metal's p."}, "notes": ["Our DFT code projects the states on free atoms' orbitals, made orthogonal by Löwdin's method, and our own script averages over energy, so counts and shares are approximate.", "A shell's centre is the mean energy of the middle 80% of its filled states, over all its element's atoms, and its marks are the means around their 10% and 90% points. Its count includes its share of the bonds, so a formally empty shell has one too.", "What a shell has below the lowest energy that is counted, as in the 2s bands of N, O and F, is left out, so its count can be short.", "Energies are from the valence-band top, and states are counted down to −12 eV, or −17 for In 5s. A shell may have gaps between its marks, so its centre is a mean and needn't be a level. Weight in a distant band can pull a mark far out, and the centre too.", "The shares of the highest filled and the lowest empty state are means over any states that are degenerate with them. Those within 0.3 eV can differ, since a flatter band nearby can outweigh that state.", "The rest of the states lies in shells that aren't named, such as most elements' outer s, or in no orbital, as between the atoms. Most metals' empty p shells aren't projected on, so their neighbours' counts and shares take in part of that weight.", "These states are calculated without spin–orbit coupling, which would split In 5p.", "The remaining notes are on the crystal's structure and ground state.", "The gap of a halide in r²SCAN is typically 25 to 35% too narrow, by our tests."], "values": {"filled_shells": {"In 5s": {"electrons_per_atom": 1.8, "centre_eV": -1.19, "lower_mark_eV": -5.2, "upper_mark_eV": -0.1}, "In 5p": {"electrons_per_atom": 0.5, "centre_eV": -3.66, "lower_mark_eV": -5.7, "upper_mark_eV": -0.4}, "Zr 4d": {"electrons_per_atom": 1.5, "centre_eV": -5.67, "lower_mark_eV": -6.6, "upper_mark_eV": -4.1}, "F 2p": {"electrons_per_atom": 5.5, "centre_eV": -4.36, "lower_mark_eV": -6.1, "upper_mark_eV": -3.1}}, "shares_within_0.3_eV_of_the_valence_band_top_percent": {"In 5s": 76, "F 2p": 17, "In 5p": 4, "Zr 4d": 1, "the rest": 2}, "shares_within_0.3_eV_of_the_conduction_band_bottom_percent": {"In 5p": 62, "Zr 4d": 26, "F 2p": 5, "In 5s": 1, "the rest": 6}, "shares_of_the_highest_filled_state_percent": {"In 5s": 80, "F 2p": 14, "In 5p": 3, "Zr 4d": 1, "the rest": 1}, "shares_of_the_lowest_empty_state_percent": {"In 5p": 81, "Zr 4d": 7, "F 2p": 4, "the rest": 8}}, "structure": {"cell": {"a": 7.361, "b": 7.972, "c": 7.894, "beta": 113.61}, "sites": [["In", "4e", 0.0185, 0.0951, 0.3006], ["Zr", "4e", 0.4871, 0.663, 0.662], ["F", "4e", 0.195, 0.7104, 0.5963], ["F", "4e", 0.226, 0.2178, 0.6793], ["F", "4e", 0.324, 0.0086, 0.9395], ["F", "4e", 0.477, 0.7128, 0.929], ["F", "4e", 0.485, 0.5627, 0.2051]], "relaxed_in": "r²SCAN", "starting_structure": "a guess, made by putting other elements into another crystal's structure, and relaxing or resizing it with learned potentials"}, "ground_state": {"method": "r²SCAN", "program": "our DFT code", "energy_above_hull_meV_per_atom": 6, "magnetic_order": "none"}, "run_times": {"this_property": ["Our DFT code, r²SCAN single point with density of states (28 atoms, 4×4×4 k-mesh, 504-point k-mesh for the density of states): 58 s on 16 vCPUs (AMD EPYC)."]}}